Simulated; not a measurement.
{"material": "Pm-3m ZrIr₃(100) on Pnma CaZrO₃(010)", "family": "metals on semiconductors and insulators", "design": {"substrate": "CaZrO3", "film": "ZrIr3", "fit": 1}, "method": "One abrupt interface between two stoichiometric slabs in vacuum, at 0 K, with the film strained to the substrate. Indices are on the axes of each space group's standard setting. Each crystal was relaxed beforehand in r²SCAN+rVV10 in VASP. The learned potential PET-MAD ranked its faces and endings, and with D3 chose the arrangement, and but for magnetic metals and some other magnets set the film's thinning and inner displacements and each slab's far face, which DFT holds as they are. r²SCAN+rVV10 in our DFT code (PAW, 480 eV, dipole correction) relaxed up to 6 Å on each side of the interface, and the same atoms of each slab alone, for up to three pairs of endings. The values are those of the pair with the highest work of separation less the cost of its two cuts, which is the potential's less what the bare slabs gain in DFT. Band edges are those of the unstrained bulk crystals in HSE06, plus any spin–orbit shift from r²SCAN in VASP, lined up by the atoms' potentials in each slab's middle, and followed to the interface along any field there.", "check_against_measurements": {"summary": "The barriers were compared with published measurements on 249 pairs, whatever face was measured and with a pair's two barriers related by its measured gap, and were 0.45 eV off for electrons and 0.53 for holes (root mean square), with the largest misses on wide gaps. Their differences between two substrates under one metal beat predicting none, though for electrons only narrowly without the gaps of over 5 eV, but those between two metals on one substrate didn't: they were 0.44 eV off against 0.38, though 70% of those measured at 0.2 eV or more had the right sign. The works were compared with those of 62 pairs, mostly from liquid drops on ceramics or glass and then raised by 28% (the median by which the solid metals' calculated surface energies exceed their liquids' measured surface tensions), and were 0.76 J/m² too high on average, most of all on nitrides, SiC and diamond, and their differences were worse than predicting none (1.04 against 0.54 J/m²). The dipole is unchecked. Where two metals' barriers were calculated to differ by 0.65 eV or more, the measured difference was typically a third of that, so a ranking of metals is the calculation's, and may not hold in real contacts. The 25 electron barriers that were calculated at 0.6 eV or less, with 1.5 eV or more for holes, were 0.5 eV too low on average. About a fifth of the library was added after this comparison: most of its magnets, ordered alloys and semimetals, every crystal of over 24 atoms, and those with Pr, Nd or a noble gas. Eleven electron barriers with those metals, seven of them Cr's, were then 0.77 eV off, or 0.43 without Cr on BN, which was 2.2 eV too low. Three more were stopped unfinished.", "properties": {"electron barrier": {"bar": "missed, with an error in a change of substrate of 0.63 eV, against a bar of 0.40 and 1.31 for predicting no change", "least_change_taken_as_resolved": "0.65 eV"}, "hole barrier": {"bar": "missed, with an error in a change of substrate of 0.80 eV, against a bar of 0.40 and 1.71 for predicting no change", "least_change_taken_as_resolved": "0.8 eV"}}, "failed": {"a barrier's change between two metals on one substrate": "an error of 0.44 eV, against a bar of 0.40 and 0.38 for predicting no change", "work of separation": "an error in a change of 1.04 J/m², against a bar of 0.45 and 0.54 for predicting no change"}}, "known_limit": "Against measurements of liquid metals on crystals with a gap, this method's works of separation did worse than predicting no change. They are those of ideal, clean faces, and can be many times the measured ones, above all on diamond, SiC and nitrides.", "warnings": ["Nothing tests how far the two crystals would react in time, or whether this interface could be grown. Other faces, endings or oxygen contents can give very different values."], "substrate": {"formula": "CaZrO3", "space_group": "Pnma", "lattice_lengths_A": [5.766, 7.999, 5.572], "face": "(010)", "cells_in_the_ending": 1, "outer_planes_before_relaxing": "O₂, Zr₂ at 0.5 Å, O₂ at 0.9 Å, Ca₂O₂ at 2.5 Å", "on_the_relaxed_bare_face": "each element's outermost atom lies at a depth of 0.0 Å for O, 0.4 Å for Zr and 2.2 Å for Ca", "hse06_gap_eV": 5.63, "r2scan_rvv10_gap_without_spin_orbit_coupling_eV": 4.57, "spin_orbit_coupling_included": true, "bare_ionisation_energy_eV": 7.04, "bare_electron_affinity_eV": 1.41}, "film": {"formula": "ZrIr3", "space_group": "Pm-3m", "lattice_lengths_A": [3.943, 3.943, 3.943], "face": "(100)", "cells_in_the_ending": 1, "outer_planes_before_relaxing": "ZrIr, Ir₂ at 2.0 Å", "on_the_relaxed_bare_face": "each element's outermost atom lies at a depth of 0.0 Å for Zr and 0.0 Å for Ir", "note": "The lattice lengths are the unstrained crystal's, and the bare levels the strained film's.", "bare_work_function_eV": 4.72}, "fit": "2 cells of ZrIr₃(100) on 1 of CaZrO₃(010), with [01-1] along [001], in 32.1 Å² and 74 atoms; the film is strained by +3.4% and −0.1% in the plane and −1.2% along its normal", "values": {"electron_barrier_eV": 2.43, "hole_barrier_eV": 3.2, "work_of_separation_J_per_m2": 2.8, "shortest_distance_across_A": 2.06, "interface_dipole_eV": 0.88}, "standard_errors": {}, "definitions": {"electron_barrier_eV": "The substrate's conduction edge less the Fermi level.", "hole_barrier_eV": "The Fermi level less the substrate's valence edge.", "work_of_separation_J_per_m2": "The energy to part the interface into two relaxed slabs, with the film still strained.", "shortest_distance_across_A": "The shortest distance between an atom of the substrate and one of the film.", "interface_dipole_eV": "How far joining raises the film's levels against the substrate's, from where a common vacuum level puts them."}, "search": ["the learned potential PET-MAD, with D3's dispersion, relaxed 32 placings of 4 pairs of endings, and has a work of separation of 2.97 J/m² for this one", "CaZrO₃ ends, before relaxing and in one cell of its face, in O₂, Zr₂ at 0.5 Å, O₂ at 0.9 Å, Ca₂O₂ at 2.5 Å", "ZrIr₃ ends, before relaxing and in one cell of its face, in ZrIr, Ir₂ at 2.0 Å"], "other_endings": ["in the same DFT with CaZrO₃ ending in Ca₂O₂, O₂ at 1.5 Å, Zr₂ at 2.0 Å, O₂ at 2.5 Å, which ranks 0.30 J/m² behind: electron barrier 1.31 eV, hole barrier 4.32 eV, dipole +3.19 eV and work of separation 2.51 J/m², with a bare ionisation energy of 5.85 eV for CaZrO₃ and Zr–O nearest across (its joined cell's furthest atom, of Zr, moved 0.27 Å)", "in the same DFT with ZrIr₃ ending in Ir₂, ZrIr at 2.0 Å, which ranks 0.54 J/m² behind: electron barrier 2.68 eV, hole barrier 2.95 eV, dipole +1.06 eV and work of separation 2.28 J/m², with a bare work function of 5.15 eV for ZrIr₃ and Ir–O nearest across (its joined cell's furthest atom, of O, moved 0.26 Å)"], "bonding": "shortest distance across 2.06 Å (Zr–O, the film's atom first); contacts within 1.17 times their covalent radii and 0.7 Å of both atoms' shortest: Zr–O 6.2 per nm² at 2.06 Å, Ir–Zr 6.2 per nm² at 2.72 Å", "structure": {"cell_A": [[5.572, 0.0, 0.0], [0.0, 5.766, 0.0], [0.0, 0.0, 43.2]], "symbols": "Ca Ca O O O O Zr Zr O O Ca Ca O O O O Zr Zr O O Ca Ca O O O O Zr Zr O O Ca Ca O O O O Zr Zr O O Ca Ca O O O O Zr Zr O O Ir Ir Zr Ir Ir Ir Zr Ir Ir Ir Zr Ir Ir Ir Zr Ir Ir Ir Zr Ir Ir Ir Zr Ir", "substrate_atoms": 50, "positions_from_the_learned_potential_A": [[2.93, 0.35, 6.78], [5.43, 3.23, 6.78], [3.32, 2.58, 6.6], [5.04, 5.46, 6.6], [1.05, 1.76, 8.12], [1.74, 4.64, 8.12], [0.02, 0.01, 8.53], [2.77, 2.89, 8.53], [4.54, 3.95, 8.95], [3.82, 1.06, 8.96], [2.84, 5.46, 10.58], [5.51, 2.58, 10.58], [2.19, 3.13, 10.58], [0.6, 0.25, 10.58], [3.88, 1.15, 12.11], [4.48, 4.03, 12.11], [2.79, 2.88, 12.56], [0.0, 0.0, 12.56], [1.69, 4.61, 13.01], [1.1, 1.73, 13.01], [2.71, 0.3, 14.56], [0.08, 3.18, 14.56], [3.38, 2.64, 14.56], [4.97, 5.53, 14.56], [1.1, 1.73, 16.1], [1.69, 4.61, 16.1], [0.0, 0.0, 16.56], [2.79, 2.88, 16.56], [4.48, 4.03, 17.01], [3.88, 1.15, 17.01], [2.86, 5.46, 18.56], [5.5, 2.58, 18.56], [2.19, 3.12, 18.56], [0.6, 0.24, 18.56], [3.89, 1.15, 20.09], [4.47, 4.04, 20.09], [2.79, 2.88, 20.56], [5.57, 5.76, 20.56], [1.69, 4.61, 21.0], [1.1, 1.72, 21.0], [2.7, 0.31, 22.56], [0.08, 3.19, 22.56], [3.41, 2.62, 22.55], [4.94, 5.5, 22.55], [1.14, 1.64, 24.0], [1.64, 4.53, 24.0], [0.01, 0.06, 24.53], [2.78, 2.94, 24.53], [4.76, 3.72, 24.85], [3.61, 0.84, 24.85], [1.4, 1.76, 36.6], [4.19, 1.76, 36.6], [0.01, 3.21, 34.76], [0.01, 0.32, 34.81], [1.4, 1.76, 32.82], [4.18, 1.76, 32.82], [5.57, 3.21, 30.89], [5.57, 0.33, 30.88], [1.4, 1.75, 28.97], [4.19, 1.76, 28.88], [5.43, 3.26, 26.77], [0.12, 0.3, 27.19], [4.19, 4.64, 36.6], [1.4, 4.64, 36.6], [2.79, 0.32, 34.76], [2.79, 3.2, 34.81], [4.18, 4.64, 32.82], [1.4, 4.64, 32.82], [2.8, 0.33, 30.89], [2.8, 3.21, 30.88], [4.18, 4.64, 28.88], [1.4, 4.64, 28.97], [2.93, 0.38, 26.77], [2.68, 3.19, 27.19]], "relaxed_positions_A": [[2.93, 0.35, 6.78], [5.43, 3.23, 6.78], [3.32, 2.58, 6.6], [5.04, 5.46, 6.6], [1.05, 1.76, 8.12], [1.74, 4.64, 8.12], [0.02, 0.01, 8.53], [2.77, 2.89, 8.53], [4.54, 3.95, 8.95], [3.82, 1.06, 8.96], [2.84, 5.46, 10.58], [5.51, 2.58, 10.58], [2.19, 3.13, 10.58], [0.6, 0.25, 10.58], [3.88, 1.15, 12.11], [4.48, 4.03, 12.11], [2.79, 2.88, 12.56], [0.0, 0.0, 12.56], [1.69, 4.61, 13.01], [1.1, 1.73, 13.01], [2.71, 0.3, 14.56], [0.08, 3.18, 14.56], [3.38, 2.64, 14.56], [4.97, 5.53, 14.56], [1.1, 1.73, 16.1], [1.69, 4.61, 16.1], [0.0, 0.0, 16.56], [2.79, 2.88, 16.56], [4.48, 4.03, 17.01], [3.88, 1.15, 17.01], [2.86, 5.46, 18.56], [5.5, 2.58, 18.56], [2.19, 3.12, 18.56], [0.6, 0.24, 18.56], [3.89, 1.15, 20.09], [4.47, 4.04, 20.09], [2.79, 2.88, 20.55], [5.57, 5.77, 20.55], [1.68, 4.61, 21.01], [1.1, 1.73, 21.01], [2.71, 0.32, 22.55], [0.08, 3.2, 22.55], [3.41, 2.63, 22.55], [4.95, 5.52, 22.55], [1.13, 1.67, 24.02], [1.66, 4.56, 24.02], [0.01, 0.06, 24.52], [2.78, 2.94, 24.52], [4.76, 3.73, 24.83], [3.6, 0.84, 24.83], [1.4, 1.73, 36.6], [4.18, 1.73, 36.6], [0.0, 3.18, 34.76], [0.0, 0.29, 34.81], [1.39, 1.73, 32.82], [4.18, 1.73, 32.82], [5.57, 3.17, 30.88], [5.57, 0.29, 30.91], [1.4, 1.73, 28.95], [4.18, 1.73, 28.86], [5.46, 3.23, 26.71], [0.09, 0.28, 27.24], [4.18, 4.61, 36.6], [1.4, 4.61, 36.6], [2.79, 0.29, 34.76], [2.79, 3.17, 34.81], [4.18, 4.61, 32.82], [1.39, 4.61, 32.82], [2.79, 0.29, 30.88], [2.79, 3.18, 30.91], [4.18, 4.61, 28.86], [1.39, 4.61, 28.95], [2.91, 0.34, 26.71], [2.7, 3.16, 27.24]], "largest_force_eV_per_A": 0.014}, "run_times": ["structure search with the learned potential PET-MAD and D3 (74 atoms): 220 s on 16 vCPUs (AMD EPYC).", "r²SCAN+rVV10 potentials and edges of a bulk crystal in our DFT code (20 atoms): 6 s on 16 vCPUs (AMD EPYC).", "HSE06 band edges of a bulk crystal in our DFT code (20 atoms): 22 s on 60 vCPUs (AMD EPYC).", "r²SCAN+rVV10 relaxation of a slab in our DFT code, 7 runs (24 to 74 atoms): 42 to 420 s each on 16 vCPUs (AMD EPYC, Intel Xeon).", "r²SCAN+rVV10 single point of a slab in our DFT code, 7 runs (24 to 74 atoms): 31 to 372 s each on 16 vCPUs (AMD EPYC, Intel Xeon)."]}